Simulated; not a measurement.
{"formula": "Ag2Mo2O5(SeO3)2", "space_group": "C2/c", "property": "Bader charges", "method": {"name": "r²SCAN, with Bader's analysis of the density", "program": "our DFT code", "known_error": "In our tests on over 100 crystals, our DFT code's and VASP's mean charges of an element differed by 0.01 e in the median, and by about 0.3 e at most, in perchlorates, where our DFT code's match a calculation with all the electrons."}, "notes": ["Sites are numbered by element in the order of the structure's list, and are given only where an element's atoms differ by 0.05 e or more.", "A Bader charge is not an oxidation state: in a salt it's usually smaller, and in an alloy it also counts how the atoms share the space.", "Our own script averages the atoms' charges, and gives any maximum of the density on a bond between two like atoms of a non-metal or metalloid to those atoms.", "The remaining notes are on the crystal's structure and ground state.", "r²SCAN puts Cu's and Ag's filled d levels too high, so such a compound's gap is typically 0.8 to 1.5 eV too narrow, and can close."], "structure": {"cell": {"a": 16.658, "b": 6.52, "c": 9.452, "beta": 115.01}, "sites": [["Ag", "4c", 0.25, 0.25, 0], ["Ag", "4e", 0, 0.7192, 0.25], ["Mo", "8f", 0.102, 0.2173, 0.2252], ["Se", "8f", 0.167, 0.2543, 0.6102], ["O", "4e", 0, 0.1255, 0.25], ["O", "8f", 0.0575, 0.2638, 0.0289], ["O", "8f", 0.1095, 0.4586, 0.3066], ["O", "8f", 0.1224, 0.1036, 0.7059], ["O", "8f", 0.1776, 0.0984, 0.4758], ["O", "8f", 0.227, 0.2384, 0.2369]], "relaxed_in": "r²SCAN", "starting_structure": "a guess, made by putting other elements into another crystal's structure, and relaxing or resizing it with learned potentials"}, "values": {"mean_charges_e": {"Ag": 0.82, "Mo": 2.79, "Se": 2.11, "O": -1.04}, "charges_of_unlike_sites_e": {"Ag1": 0.78, "Ag2": 0.85, "O1": -1.09, "O2": -0.86, "O3": -0.92, "O4": -1.14, "O5": -1.13, "O6": -1.12}, "mean_basin_volumes_Å3": {"Ag": 18.3, "Mo": 9.1, "Se": 14.4, "O": 13.5}}, "ground_state": {"method": "r²SCAN", "program": "our DFT code", "energy_above_hull_meV_per_atom": 0, "magnetic_order": "none"}, "run_times": {"this_property": ["Our DFT code, r²SCAN single point with Bader charges (34 atoms, 100 k-points): 21 s on 16 vCPUs (AMD EPYC)."]}}